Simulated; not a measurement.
{"formula": "BeAs2", "space_group": "C2/c", "property": "lattice thermal conductivity", "of": {"temperature_K": 600}, "method": {"name": "the phonons' Boltzmann equation with three-phonon, four-phonon and isotope scattering, and wave-like tunnelling between branches, on forces from r²SCAN", "program": "The DFT code, phono3py 4.13 and FourPhonon 1.3, with our own scripts for the force constants", "known_error": "In our test of r²SCAN near 300 K on 44 crystals that are bonded in three dimensions, it lay typically 13% above single crystals' measured values and 50% above polycrystals', and one in ten was off by a factor of 2."}, "notes": ["The conductivity is a mean over directions, for the perfect lattice as it is at 0 K, whether or not that survives to this temperature.", "The force constants were fitted to the forces in 70 randomly displaced supercells, with Born charges found by perturbation theory with r²SCAN.", "The strongest bonds set the cubic forces' share, which says little of a loosely held atom.", "The carriers' medians are weighted by the heat that each mode carries, and that of the free path needn't be the product of the other two. These medians follow whichever modes still carry the heat, so more scattering can raise them.", "Branches are counted from the lowest at each wavevector.", "The phonons' mesh has 250 wavevectors, and a listed mode's share of the heat is that of all its equivalent wavevectors together. The modes nearest Γ also stand for the longer waves that the mesh misses, so their shares, and those of the lowest frequencies, depend on the mesh.", "Tunnelling between branches is in the conductivity, and is left out of the shares of the heat and of the medians.", "The grains' walls are taken to scatter every phonon. The values by axis within one grain include tunnelling.", "An element's sites are numbered in the order in which the structure lists them.", "Wavevectors q are in the reciprocal axes of the conventional cell."], "structure": {"cell": {"a": 10.694, "b": 10.692, "c": 8.369, "beta": 108.61}, "sites": [["Be", "8f", 0.0826, 0.1862, 0.0755], ["Be", "8f", 0.17, 0.4389, 0.4242], ["As", "4e", 0, 0.0746, 0.25], ["As", "4e", 0, 0.5503, 0.25], ["As", "8f", 0.0798, 0.3125, 0.5705], ["As", "8f", 0.1691, 0.0627, 0.9273], ["As", "8f", 0.2381, 0.3122, 0.2504]], "relaxed_in": "r²SCAN", "starting_structure": "a guess, made by putting other elements into another crystal's structure, and relaxing or resizing it with learned potentials"}, "values": {"conductivity_W_per_m_K": 19, "conductivity_by_axis_W_per_m_K": {"a": 20, "b": 20, "c": 18}, "principal_conductivities_W_per_m_K": [17, 20, 20], "isotopically_pure_conductivity_W_per_m_K": 19, "conductivity_in_100_nm_grains_W_per_m_K": 8.2, "conductivity_by_axis_within_one_100_nm_grain_W_per_m_K": {"a": 9.6, "b": 8.8, "c": 6.5}, "frequency_below_which_heat_is_carried_in_100_nm_grains_cm-1": {"50%": 86, "90%": 184}, "percent_of_heat_by_the_lowest_three_branches_in_100_nm_grains": 45, "lattice_thermal_diffusivity_mm2_per_s": 9.3, "isochoric_heat_capacity_MJ_per_m3_K": 2.08, "heat_carriers": {"median_free_path_nm": 190, "median_speed_km_per_s": 3.0, "median_lifetime_ps": 57, "percent_of_heat_capacity_that_carries_half_the_heat": 0.89}, "frequency_below_which_heat_is_carried_cm-1": {"50%": 59, "90%": 143}, "percent_of_heat_by_frequency_cm-1": {"0 to 40": 22, "40 to 60": 30, "60 to 80": 19, "80 to 100": 9, "100 to 120": 5, "120 to 140": 4, "140 to 160": 4, "160 to 180": 2, "180 to 200": 2, "over 200": 3}, "percent_of_heat_by_branch": {"1": 32, "2": 18, "3": 21, "4": 2, "5": 1, "6": 1, "7 to 72": 23}, "modes_that_carry_the_most_heat": [{"branch": 3, "at": "q = (0, 1/5, 0)", "equivalent_wavevectors": 2, "frequency_cm-1": 34, "speed_km_per_s": 5.3, "lifetime_ps": 210, "percent_of_heat": 3.6}, {"branch": 3, "at": "q = (0, 0, 1/5)", "equivalent_wavevectors": 2, "frequency_cm-1": 44, "speed_km_per_s": 5.2, "lifetime_ps": 140, "percent_of_heat": 3.1}, {"branch": 1, "at": "q = (0, 1/5, 1/5)", "equivalent_wavevectors": 4, "frequency_cm-1": 31, "speed_km_per_s": 3.0, "lifetime_ps": 240, "percent_of_heat": 2.8}, {"branch": 1, "at": "q = (1/5, 0, −1/5)", "equivalent_wavevectors": 2, "frequency_cm-1": 26, "speed_km_per_s": 2.9, "lifetime_ps": 420, "percent_of_heat": 2.7}, {"branch": 1, "at": "q = (1/5, 1/5, 0)", "equivalent_wavevectors": 4, "frequency_cm-1": 28, "speed_km_per_s": 3.0, "lifetime_ps": 270, "percent_of_heat": 2.7}, {"branch": 3, "at": "q = (1/5, 0, 0)", "equivalent_wavevectors": 2, "frequency_cm-1": 37, "speed_km_per_s": 5.5, "lifetime_ps": 110, "percent_of_heat": 2.1}, {"branch": 3, "at": "q = (1/5, 1/5, 0)", "equivalent_wavevectors": 4, "frequency_cm-1": 53, "speed_km_per_s": 5.5, "lifetime_ps": 59, "percent_of_heat": 2.0}, {"branch": 3, "at": "q = (0, 1/5, 1/5)", "equivalent_wavevectors": 4, "frequency_cm-1": 59, "speed_km_per_s": 5.2, "lifetime_ps": 59, "percent_of_heat": 2.0}], "heat_capacity_weighted_anharmonic_linewidth_percent_of_frequency": 0.8, "cubic_forces_at_classical_thermal_displacements_percent_of_harmonic": 21, "four_phonon_percent_of_heat_carrying_phonons_scattering": 12, "tunnelling_percent_of_conductivity": 1}, "ground_state": {"method": "r²SCAN", "program": "dft", "energy_above_hull_meV_per_atom": 0, "magnetic_order": "none"}, "notes_on_the_results": {"notes": ["The direction of the lowest principal value lies 1° from the normal to a and b.", "The conductivity would be 16% higher without four-phonon scattering, and 1% lower in the relaxation-time approximation.", "Our own correction for the longest sound waves, which phono3py's mesh samples poorly, gives 14% of the conductivity.", "By the fitted force constants, the lowest optical mode at Γ is 75 cm⁻¹, with 98% of its kinetic energy on As (35% on As3 and 27% on As5); and the lowest mode of the waves that double the cell, at q = (1/2, 1/2, 0), is 61 cm⁻¹, with 96% of its kinetic energy on As (34% on As4 and 26% on As5). A mode can be low because its atoms are heavy, so these shares needn't show which atom is held most loosely.", "A separate calculation of its harmonic spectrum, by frozen waves, found no imaginary mode at its own wavevectors.", "The remaining notes are on the crystal's structure and ground state.", "At its size, the gap in r²SCAN is typically 20 to 40% too narrow, by our tests, and can be under half the real one."]}, "run_times": {"this_property": ["Drawing of randomly displaced supercells: 2 s on 4 vCPUs (AMD EPYC).", "r²SCAN single point, 74 runs: from 10 s (72 atoms, 6 k-points) to 77 s (120 atoms, 9 k-points) on 16 vCPUs (AMD EPYC), summing to 32 min.", "r²SCAN DFPT permittivity and Born charges with their ground state (24 atoms, 100 k-points, further k-points of its own for the field's response): 4.5 min on 16 vCPUs (AMD EPYC).", "phono3py and FourPhonon, phonon Boltzmann transport with three-phonon scattering and randomly sampled four-phonon processes, after a fit of force constants to given forces (24 atoms, 250 three-phonon q-points): 6.1 min on 16 vCPUs (AMD EPYC).", "Together these used 11 vCPU-hours."]}}